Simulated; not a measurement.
{"series": "Paramagnetic pairs with Ti on a site of Mg in rock-salt MgO, at the charge +1", "what_changes": "its partner (a small v is a vacancy)", "about": "These values are gathered from the members' own records, and the series may have further members that aren't given here. A pair of members is compared in the methods that have both. The methods disagree on it if two put it in opposite orders, each by more than any stated margin, and it's otherwise too close to tell if one is within that margin. Signs are counted likewise. A percentage is null where the mean size is within the margin. Agreement between methods doesn't show that they're right.", "quantities": [{"quantity": "the principal hyperfine coupling of ²⁵Mg, for the shell and along the axis where it's largest in HSE06, in MHz", "methods_and_checks": ["These are calculated by DFT in VASP, in HSE06, a dielectric-dependent PBE0, r²SCAN and PBEsol, all at HSE06's static structure, with no spin–orbit coupling. Even in the hybrids, a small isotropic part can be off by tens of per cent or more for that reason, as each record's tests on radicals show. Each cell has one k-point. For the same spin density a coupling goes as 1/S. Against measured couplings, HSE06's median error in size was 7% for nuclei other than transition-metal guests' own, which passed our check, and 39% for those, which missed it: d³ and d⁵ ions were too small, and the d⁷ and d⁸ ions of Co, Ni and Cu too large."], "members": [{"member": "Al_Mg, S = 1", "note": "the PAW file's error in its metal's a is large", "HSE06": 0.55, "DD-PBE0": 0.57, "r²SCAN": 0.51, "PBEsol": -0.13}, {"member": "B_Mg, S = 1", "note": "the PAW file's error in its metal's a is large", "HSE06": -1.29, "DD-PBE0": -0.91, "r²SCAN": -2.0, "PBEsol": -4.26}, {"member": "Ga_Mg, S = 1", "note": "the PAW file's error in its metal's a is large; perhaps not the lowest state", "HSE06": 0.55, "DD-PBE0": 0.56, "r²SCAN": 0.54, "PBEsol": -0.09}, {"member": "v_Mg, S = 1/2", "HSE06": 6.4, "DD-PBE0": 6.03, "r²SCAN": 4.88, "PBEsol": 3.2}, {"member": "v_O, S = 1/2", "note": "the PAW file's error in its metal's a is large", "HSE06": 3.45, "DD-PBE0": 3.4, "r²SCAN": 4.2, "PBEsol": 2.99}], "agreement": {"margin": 1.0, "all methods": {"on_each_member's_sign": {"agree": 2, "disagree": 0, "too_close_to_tell": 3}, "on_each_pair's_order": {"agree": 8, "disagree": 0, "too_close_to_tell": 2}}, "DD-PBE0 against HSE06": {"on_each_member's_sign": {"agree": 2, "disagree": 0, "too_close_to_tell": 3}, "on_each_pair's_order": {"agree": 9, "disagree": 0, "too_close_to_tell": 1}, "mean_difference": -0.002, "mean_absolute_difference_as_percent_of_the_mean_size": 6.8, "mean_absolute_difference_in_changes_between_members_as_percent_of_their_mean_size": 8.6}, "r²SCAN against HSE06": {"on_each_member's_sign": {"agree": 3, "disagree": 0, "too_close_to_tell": 2}, "on_each_pair's_order": {"agree": 8, "disagree": 0, "too_close_to_tell": 2}, "mean_difference": -0.306, "mean_absolute_difference_as_percent_of_the_mean_size": 24.8, "mean_absolute_difference_in_changes_between_members_as_percent_of_their_mean_size": 28.7}, "PBEsol against HSE06": {"on_each_member's_sign": {"agree": 3, "disagree": 0, "too_close_to_tell": 2}, "on_each_pair's_order": {"agree": 8, "disagree": 0, "too_close_to_tell": 2}, "mean_difference": -1.59, "mean_absolute_difference_as_percent_of_the_mean_size": 65.0, "mean_absolute_difference_in_changes_between_members_as_percent_of_their_mean_size": 42.7}}}, {"quantity": "the principal hyperfine coupling of ¹⁷O, for the shell and along the axis where it's largest in HSE06, in MHz", "methods_and_checks": ["These are calculated by DFT in VASP, in HSE06, a dielectric-dependent PBE0, r²SCAN and PBEsol, all at HSE06's static structure, with no spin–orbit coupling. Even in the hybrids, a small isotropic part can be off by tens of per cent or more for that reason, as each record's tests on radicals show. Each cell has one k-point. For the same spin density a coupling goes as 1/S. Against measured couplings, HSE06's median error in size was 7% for nuclei other than transition-metal guests' own, which passed our check, and 39% for those, which missed it: d³ and d⁵ ions were too small, and the d⁷ and d⁸ ions of Co, Ni and Cu too large."], "members": [{"member": "Al_Mg, S = 1", "note": "the PAW file's error in its metal's a is large", "HSE06": 3.84, "DD-PBE0": 3.6, "r²SCAN": 0.76, "PBEsol": 2.98}, {"member": "B_Mg, S = 1", "note": "the PAW file's error in its metal's a is large", "HSE06": -4.85, "DD-PBE0": -4.51, "r²SCAN": -8.28, "PBEsol": -7.74}, {"member": "F_O, S = 1", "note": "the PAW file's error in its metal's a is large", "HSE06": 5.03, "DD-PBE0": 4.57, "r²SCAN": 1.12, "PBEsol": 6.61}, {"member": "Ga_Mg, S = 1", "note": "the PAW file's error in its metal's a is large; perhaps not the lowest state", "HSE06": 4.54, "DD-PBE0": 4.19, "r²SCAN": 0.55, "PBEsol": 3.68}, {"member": "Sc_Mg, S = 1", "note": "the PAW file's error in its metal's a is large", "HSE06": 5.67, "DD-PBE0": 5.42, "r²SCAN": 2.75, "PBEsol": 6.15}, {"member": "v_Mg, S = 1/2", "HSE06": -277.0, "DD-PBE0": -302.0, "r²SCAN": -253.0, "PBEsol": -156.0}, {"member": "v_O, S = 1/2", "note": "the PAW file's error in its metal's a is large", "HSE06": -12.5, "DD-PBE0": -12.4, "r²SCAN": -19.6, "PBEsol": -12.4}], "agreement": {"margin": 1.0, "all methods": {"on_each_member's_sign": {"agree": 5, "disagree": 0, "too_close_to_tell": 2}, "on_each_pair's_order": {"agree": 17, "disagree": 0, "too_close_to_tell": 4}}, "DD-PBE0 against HSE06": {"on_each_member's_sign": {"agree": 7, "disagree": 0}, "on_each_pair's_order": {"agree": 17, "disagree": 0, "too_close_to_tell": 4}, "mean_difference": -3.69, "mean_absolute_difference_as_percent_of_the_mean_size": 8.5, "mean_absolute_difference_in_changes_between_members_as_percent_of_their_mean_size": 8.7}, "r²SCAN against HSE06": {"on_each_member's_sign": {"agree": 5, "disagree": 0, "too_close_to_tell": 2}, "on_each_pair's_order": {"agree": 17, "disagree": 0, "too_close_to_tell": 4}, "mean_difference": -0.0614, "mean_absolute_difference_as_percent_of_the_mean_size": 15.5, "mean_absolute_difference_in_changes_between_members_as_percent_of_their_mean_size": 10.8}, "PBEsol against HSE06": {"on_each_member's_sign": {"agree": 7, "disagree": 0}, "on_each_pair's_order": {"agree": 18, "disagree": 0, "too_close_to_tell": 3}, "mean_difference": 16.9, "mean_absolute_difference_as_percent_of_the_mean_size": 40.8, "mean_absolute_difference_in_changes_between_members_as_percent_of_their_mean_size": 42.3}}}]}